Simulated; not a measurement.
{"reaction": "NbI5 + AlCl3 → NbClI4 + AlCl2I", "what": "Exchange of ligands in the gas: I on Nb changes places with Cl on the Al of AlCl3.", "about": "One reaction of two uncharged molecules in the gas. The first is a precursor for atomic layer or chemical vapour deposition, a fragment of one or the product of its earlier exchanges, and the other a co-reactant, etchant, by-product or radical that it may meet. Such reactions run where doses overlap, and are only analogues of those on a surface. The reaction was listed by rule, so the same pair may react faster in another way, and its molecules may never have been made. Each is taken as a monomer, though some, such as BH3 and many of Al's, dimerise. Formulas show which atoms are joined, and no multiple bonds.", "method": {"program": "PySCF 2.15.1, in Gaussian basis sets with density fitting. Elements beyond Kr have scalar-relativistic core potentials, and lighter ones no relativity.", "search": "The learned potential OrbMol-v2 searched each molecule's shapes, conformers and spins. It sought the path from random guesses with the bonds half made, and by drawing the free molecules together, and followed each saddle down on both sides. Isomers of one complex are taken to interconvert freely.", "structures": "The lowest few forms of each molecule and the lowest path's saddles were relaxed in ωB97X-D3(BJ), in def2-TZVP with def2-SVP on C and H. So were that path's intermediates, and the reactants' complex and the deepest one where the potential binds them by over 34 kJ/mol, in one whole spin. That functional also gave the harmonic vibrations (by finite differences), the dipoles, the Mayer bond orders and the Hirshfeld charges, whose free atoms are spherical, spin-restricted Hartree–Fock ones.", "energies": "Single points on those structures in def2-TZVPD, with no counterpoise correction. ωB97M-V is the main method, and each molecule has the spin that is lowest in it. Open shells are unrestricted, and so is a singlet saddle, pair's complex or molecule with a partly filled d shell, where ωB97X-D3(BJ) finds that lower. Those states were tested for stability only in that functional, from which the others start. The d⁰ molecules of Cr, Ru and Os were tested too, unless a doubt says otherwise, but are taken as open shells only where all four functionals prefer that by 8 kJ/mol or more, since exact exchange favours it. Other singlet molecules are restricted and untested. r²SCAN has no exact exchange, and usually puts barriers too low. Spin–orbit coupling is left out, but for the levels of free O, OH and halogen atoms, which are from separate first-order PBE0 runs in our DFT code.", "CCSD(T)": "On restricted Hartree–Fock orbitals with a frozen core, in def2-TZVPP, plus MP2's change on going to def2-QZVPP. It isn't extrapolated to a complete basis. Transition metals' outer s and p shells, and the d shells of Ga to Br and In to I, are correlated in these valence bases with no counterpoise correction, which overbinds their saddles and complexes (by up to 26 kJ/mol, or 39%, in a few tests in MP2).", "thermal_terms": "Ideal gases at 1 bar, of rigid rotors with unscaled harmonic vibrations, each in one conformer. The entropy of modes under about 100 cm⁻¹ is damped by Grimme's formula. All the methods share these terms.", "rates": "Transition-state theory from the free reactants over each saddle, with Eckart's tunnelling. That is in series with their meeting, as hard spheres 5 Å across, and with the products' parting, by detailed balance with such a meeting (or for a single product, with its falling apart at kT/h). They're forward rates, in the limit of high pressure, with any complex in a steady state. An error of 10 kJ/mol changes one eightfold at 300 °C. The shared entropies' error can be tenfold too, and isn't in the spread."}, "known_errors": ["Against measurements on small molecules, ωB97M-V missed three of our five marks. Its reaction enthalpies are off by 7 kJ/mol on average (8%) in 27 cases with no transition metal, which passed, and by 20 (24%) in 14 with one, which missed. Its 16 rates of abstraction are off threefold on average, which passed. Its 12 other rates are off twentyfold, and their changes between like cases by 106%, which missed. The worst are its only two of transition metals: Ti(NMe2)4 with NH3 is ten million times too slow, for no known reason, and Fe(CO)4 with H2, which changes spin, 20,000 times too fast. Its 20 activation energies are off by 7 kJ/mol (42%), which missed. In that order CCSD(T), which lacks that Ti case, is off by 6%, 16%, elevenfold, eightfold and 21%. Four more cases have no calculated rate. Nearly all the rates are of silanes and germanes, and none is of Mo, W, Ru, Rh or Ir, nor of an exchange between centres, a silylation, an addition to an oxo or a transfer of O.", "In 47 random cases with a rate, most of them small, a separate search from other random starts gave one over ten times higher in 1 (2%), by 300,000 times, and over ten times lower in 2.", "DFT refines only the potential's lowest saddle for a stage, unless that fails. "], "molecules": {"NbI5": {"spin": "singlet", "reacting_bonds": ["Nb–I 2.60 Å, order 1.27"], "charges_e": ["Nb +0.46"], "dipole_D": 0.14, "symmetry_number": 6}, "AlCl3": {"spin": "singlet", "reacting_bonds": ["Al–Cl 2.07 Å, order 1.27"], "charges_e": ["Al +0.54"], "dipole_D": 0.0, "symmetry_number": 6}, "NbClI4": {"spin": "singlet", "reacting_bonds": ["Nb–Cl 2.30 Å, order 1.17"], "charges_e": ["Nb +0.51"], "dipole_D": 0.42, "symmetry_number": 3}, "AlCl2I": {"spin": "singlet", "reacting_bonds": ["Al–I 2.42 Å, order 1.29"], "charges_e": ["Al +0.47"], "dipole_D": 0.6, "symmetry_number": 2}}, "reaction_enthalpy_at_298_K_kJ_mol": {"ωB97M-V": -0.5, "PW6B95-D3(BJ)": 7.2, "PBE0-D3(BJ)": 3.4, "r²SCAN-D4": 0.2, "CCSD(T)": 9.8, "range": "10.3 kJ/mol, of values near zero", "signs": "too near zero to tell"}, "of_which_zero_point_kJ_mol": 0.1, "reaction_entropy_at_298_K_J_mol_K": 17.3, "ωB97M-V_reaction_free_energy_at_1_bar_kJ_mol": {"100 °C": -7.2, "200 °C": -9.2, "300 °C": -11.4, "400 °C": -13.5}, "paths": [{"whole_spin": "singlet", "tries": 64, "path": "The lowest found. A lower one may exist.", "stages": [{"no_barrier": "On the potential the free reactants can fall together into an intermediate with both the old and the new bonds with no barrier. ωB97X-D3(BJ) single points at 22 places on that approach, from +8 to -121 kJ/mol over those molecules in their lowest spins, show none over 4 kJ/mol, though one between two of them wouldn't show, and that functional and basis tend to bind more than ωB97M-V does."}, {"no_barrier": "On the potential the free products can fall together into an intermediate with both the old and the new bonds with no barrier. ωB97X-D3(BJ) single points at 22 places on that approach, from +5 to -133 kJ/mol over those molecules in their lowest spins, show none over 4 kJ/mol, though one between two of them wouldn't show, and that functional and basis tend to bind more than ωB97M-V does."}], "lowest_complexes_found": [{"what": "an intermediate with both the old and the new bonds", "enthalpy_over_the_free_reactants_at_298_K_kJ_mol": {"ωB97M-V": -88.8, "PW6B95-D3(BJ)": -101.1, "PBE0-D3(BJ)": -94.0, "r²SCAN-D4": -77.2, "range": "23.9 kJ/mol, 26% of their mean size", "signs": "agree"}, "entropy_at_298_K_J_mol_K": -173.9, "parting": ["Nb–I 2.91 Å, order 0.70", "Al–Cl 2.21 Å, order 0.76"], "forming": ["Nb–Cl 2.65 Å, order 0.54", "Al–I 2.57 Å, order 0.72"], "charge_on_the_first_reactants_atoms_e": 0.23}, {"what": "the products' complex", "enthalpy_over_the_free_reactants_at_298_K_kJ_mol": {"ωB97M-V": -92.2, "PW6B95-D3(BJ)": -100.8, "PBE0-D3(BJ)": -95.5, "r²SCAN-D4": -85.4, "range": "15.4 kJ/mol, 16% of their mean size", "signs": "agree"}, "entropy_at_298_K_J_mol_K": -180.6, "parting": ["Nb–I 5.21 Å, order 0.00", "Al–Cl 2.22 Å, order 0.73"], "forming": ["Nb–Cl 2.62 Å, order 0.56", "Al–I 2.44 Å, order 1.22"], "other_bonds_between_the_two": ["Nb–Cl 2.63 Å, order 0.56"], "charge_on_the_first_reactants_atoms_e": 0.13}, {"what": "the reactants' complex", "enthalpy_over_the_free_reactants_at_298_K_kJ_mol": {"ωB97M-V": -61.3, "PW6B95-D3(BJ)": -69.8, "PBE0-D3(BJ)": -68.1, "r²SCAN-D4": -56.2, "range": "13.6 kJ/mol, 21% of their mean size", "signs": "agree"}, "entropy_at_298_K_J_mol_K": -161.9, "parting": ["Nb–I 2.82 Å, order 0.81", "Al–Cl 2.11 Å, order 1.11"], "forming": ["Nb–Cl 4.35 Å, order 0.02", "Al–I 2.66 Å, order 0.62"], "charge_on_the_first_reactants_atoms_e": 0.39}]}], "rates": {"no_saddle": "The methods enter only by the reaction's free energy, so their agreement says nothing of the rate's error.", "°C": [100, 200, 300, 400], "log10_rate_constant_cm3_per_molecule_and_s": {"ωB97M-V": [-9.7, -9.7, -9.6, -9.6], "PW6B95-D3(BJ)": [-10.1, -9.9, -9.8, -9.7], "PBE0-D3(BJ)": [-9.8, -9.8, -9.7, -9.6], "r²SCAN-D4": [-9.7, -9.7, -9.6, -9.6], "CCSD(T)": [-10.3, -10.0, -9.9, -9.8], "range": [0.6, 0.3, 0.3, 0.2]}, "ωB97M-V_log10_chance_per_collision": [0.0, 0.0, 0.0, 0.0], "ωB97M-V_limited_at_300_°C_by": "the reactants' meeting, so this is only a ceiling, and the need to line up can make the real rate far lower"}, "run_times": ["search over shapes, conformers and spins, with the learned potential OrbMol-v2, 4 runs (4 to 6 atoms): 13 to 25 s each on 4 vCPUs (AMD EPYC).", "ωB97X-D3(BJ) relaxations and vibrations, and single points in four functionals, in PySCF, 3 runs (4 to 6 atoms): 58 to 2,190 s each on 8 vCPUs (AMD EPYC, Intel Xeon).", "ωB97X-D3(BJ) relaxations and vibrations, and single points in four functionals, in PySCF (4 atoms): 68 s on 4 vCPUs (AMD EPYC).", "search for a reaction's path, with the learned potential OrbMol-v2 (10 atoms): 153 s on 16 vCPUs (AMD EPYC).", "ωB97X-D3(BJ) single points along a path, in PySCF, 2 runs (10 atoms): 928 to 1,028 s each on 32 vCPUs (AMD EPYC).", "ωB97X-D3(BJ) relaxation of a complex, its vibrations, and single points in four functionals, in PySCF, 3 runs (10 atoms): 1,808 to 3,069 s each on 32 vCPUs (AMD EPYC).", "CCSD(T) in a triple-zeta basis, and MP2 in that and a quadruple-zeta one, in PySCF (6 atoms): 2,899 s on 32 vCPUs (AMD EPYC).", "CCSD(T) in a triple-zeta basis, and MP2 in that and a quadruple-zeta one, in PySCF (4 atoms): 81 s on 4 vCPUs (AMD EPYC).", "CCSD(T) in a triple-zeta basis, and MP2 in that and a quadruple-zeta one, in PySCF (6 atoms): 3,203 s on 16 vCPUs (AMD EPYC).", "CCSD(T) in a triple-zeta basis, and MP2 in that and a quadruple-zeta one, in PySCF (4 atoms): 86 s on 8 vCPUs (Intel Xeon)."]}